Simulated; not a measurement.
{"formula": "Fr2CaH4", "space_group": "I4/mmm", "property": "effective masses", "method": {"name": "r²SCAN without spin–orbit coupling or phonons, as the bare bands' conductivity masses, averaged over each edge's carriers at 300 K", "program": "The DFT code and BoltzTraP2 26.3.1", "known_error": "In our tests against HSE06 with spin–orbit coupling, r²SCAN's mean masses were 8% off for the electrons of 12 semiconductors and 13% off for the holes of nine, which were mostly too light."}, "notes": ["A carrier's mass is the harmonic mean over directions.", "The distance to the next band is the least at one k-point, among the states within 0.1 eV of the edge.", "Spin–orbit coupling on its heavy atoms can change the masses markedly.", "Coordinates of k are in the reciprocal axes of the conventional cell.", "The remaining notes are on the crystal's structure and ground state.", "Nearly all the compounds of Fr from which the hull is built are copies of like elements' compounds, so a missing competing phase is likelier than usual.", "The gap in r²SCAN is typically 20 to 30% too narrow, by our tests."], "values": {"electron_mass_mₑ": 0.59, "electron_masses_by_direction_mₑ": {"in the ab plane": 0.41, "along c": 6.8}, "electron_density_of_states_mass_mₑ": 1.9, "effective_density_of_conduction_states_at_300_K_per_cm3": 6.5e+19, "conduction_bottom_at": "near k = (0.5, 0, 0)", "distance_to_the_next_conduction_band_eV": 0.85, "hole_mass_mₑ": 1.1, "hole_masses_by_direction_mₑ": {"in the ab plane": 0.77, "along c": 7.1}, "hole_density_of_states_mass_mₑ": 3.0, "effective_density_of_valence_states_at_300_K_per_cm3": 1.3e+20, "valence_top_at": "zone-boundary point k = (0.5, 0, 0.5)", "distance_to_the_next_valence_band_eV": 0.21}, "structure": {"cell": {"a": 4.63, "c": 15.835}, "sites": [["Fr", "4e", 0, 0, 0.3508], ["Ca", "2a", 0, 0, 0], ["H", "4c", 0, 0.5, 0], ["H", "4e", 0, 0, 0.1448]], "relaxed_in": "r²SCAN", "starting_structure": "a guess, made by putting other elements into another crystal's structure, with its cell estimated from like compounds, by learned potentials and a fit to DFT's volumes"}, "ground_state": {"method": "r²SCAN", "program": "dft", "energy_above_hull_meV_per_atom": 0, "magnetic_order": "none"}, "run_times": {"this_property": ["r²SCAN single point with band energies, 4 runs (7 atoms, 75 k-points): from 8 s (bands at 34 k-points) to 27 s (bands at 163 k-points) on 4 vCPUs (Intel Xeon), summing to 57 s.", "r²SCAN single point with band energies, 3 runs (7 atoms, 75 k-points): from 8 s (bands at 243 k-points) to 14 s (bands at 320 k-points) on 16 vCPUs (Intel Xeon), summing to 33 s.", "BoltzTraP2, band interpolation and Boltzmann transport (7 atoms, 3 bands, 464 irreducible k-points): 16 s on 4 vCPUs (AMD EPYC).", "Together these used 14 vCPU-minutes."]}}